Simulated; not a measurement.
{"series": "Light impurities in Ta₅N₆, at Ta vacancies", "what_changes": "the guest", "about": "These values are gathered from the members' own records, and the series may have further members that aren't given here. A pair of members is compared in the methods that have both. The methods disagree on it if two put it in opposite orders, each by more than any stated margin, and it's otherwise too close to tell if one is within that margin. Signs are counted likewise. A percentage is null where the mean size is within the margin. Agreement between methods doesn't show that they're right.", "quantities": [{"quantity": "the static solution energy from the guest's element, with the removed atom going to its own pure element, in eV", "methods_and_checks": ["Calculated in VASP, in an ideal crystal, at r²SCAN's structures, which began from learned potentials' searches. The other methods are single points. We found no sound measurement for this sort of guest and host, so these values are unchecked."], "members": [{"member": "H", "note": "The guest's element is taken as H₂ gas. Ta has 2 kinds of site, and its lowest vacancy found is on the Wyckoff site 4d with or without the guest. The guest is hardly bound, or repelled, at the places tried near that vacancy, and one further off may bind it more. Its own record lists a doubt.", "r²SCAN": 0.32, "r²SCAN+rVV10": 0.48, "PBEsol": 1.03, "RPBE": 0.38}, {"member": "C", "note": "The guest's element is taken as diamond, which is not its standard state. Ta has 2 kinds of site, and its lowest vacancy found is on the Wyckoff site 4d with or without the guest. That vacancy isn't a plain one: with the guest a host atom leaves its site. The guest is hardly bound, or repelled, at the places tried near that vacancy, and one further off may bind it more. Its own record lists a doubt.", "r²SCAN": 3.8, "r²SCAN+rVV10": 4.05, "PBEsol": 5.14, "RPBE": 3.68}, {"member": "O", "note": "The guest's element is taken as O₂ gas. Ta has 2 kinds of site, and its lowest vacancy found is on the Wyckoff site 4d alone, and on the site 6g with the guest, so the binding energy includes that move. The guest is hardly bound, or repelled, at the places tried near that vacancy, and one further off may bind it more. Its own record lists a doubt.", "r²SCAN": 0.64, "r²SCAN+rVV10": 0.79, "PBEsol": 1.83, "RPBE": 0.99}, {"member": "F", "note": "The guest's element is taken as F₂ gas. Ta has 2 kinds of site, and its lowest vacancy found is on the Wyckoff site 4d alone, and on the site 6g with the guest, so the binding energy includes that move. The guest is hardly bound, or repelled, at the places tried near that vacancy, and one further off may bind it more. Its own record lists a doubt.", "r²SCAN": -0.57, "r²SCAN+rVV10": -0.43, "PBEsol": 0.67, "RPBE": -0.07}, {"member": "Cl", "note": "The guest's element is taken as Cl₂ gas. This crystal has empty places, and in the lowest interstitial at least one of its atoms has left its own site, which may take a high barrier. By the quicker settings, the guest in the undisturbed crystal lies about 0.1 eV higher, and would have a higher solution energy, a stronger binding to vacancies and perhaps a lower barrier, by up to that much. Ta has 2 kinds of site, and its lowest vacancy found is on the Wyckoff site 4d with or without the guest. That vacancy isn't a plain one: with the guest a host atom leaves its site. Its own record lists a doubt.", "r²SCAN": 4.8, "r²SCAN+rVV10": 4.82, "PBEsol": 5.72, "RPBE": 5.05}], "agreement": {"margin": 0.03, "all methods": {"on_each_member's_sign": {"agree": 4, "disagree": 1}, "on_each_pair's_order": {"agree": 10, "disagree": 0}}, "r²SCAN+rVV10 against r²SCAN": {"on_each_member's_sign": {"agree": 5, "disagree": 0}, "on_each_pair's_order": {"agree": 10, "disagree": 0}, "mean_difference": 0.144, "mean_absolute_difference_as_percent_of_the_mean_size": 7.1, "mean_absolute_difference_in_changes_between_members_as_percent_of_their_mean_size": 3.4}, "PBEsol against r²SCAN": {"on_each_member's_sign": {"agree": 4, "disagree": 1}, "on_each_pair's_order": {"agree": 10, "disagree": 0}, "mean_difference": 1.08, "mean_absolute_difference_as_percent_of_the_mean_size": 53.3, "mean_absolute_difference_in_changes_between_members_as_percent_of_their_mean_size": 11.1}, "RPBE against r²SCAN": {"on_each_member's_sign": {"agree": 5, "disagree": 0}, "on_each_pair's_order": {"agree": 10, "disagree": 0}, "mean_difference": 0.208, "mean_absolute_difference_as_percent_of_the_mean_size": 12.6, "mean_absolute_difference_in_changes_between_members_as_percent_of_their_mean_size": 10.8}}}, {"quantity": "the static binding energy of an interstitial guest to the vacancy, positive where they attract, in eV", "methods_and_checks": ["Calculated in VASP, in an ideal crystal, at r²SCAN's structures, which began from learned potentials' searches. The other methods are single points. We found no sound measurement for this sort of guest and host, so these values are unchecked."], "members": [{"member": "H", "note": "Ta has 2 kinds of site, and its lowest vacancy found is on the Wyckoff site 4d with or without the guest. The guest is hardly bound, or repelled, at the places tried near that vacancy, and one further off may bind it more. Its own record lists a doubt.", "r²SCAN": 0.08, "r²SCAN+rVV10": 0.09, "PBEsol": 0.51, "RPBE": 0.27}, {"member": "C", "note": "Ta has 2 kinds of site, and its lowest vacancy found is on the Wyckoff site 4d with or without the guest. That vacancy isn't a plain one: with the guest a host atom leaves its site. The guest is hardly bound, or repelled, at the places tried near that vacancy, and one further off may bind it more. Its own record lists a doubt.", "r²SCAN": -0.21, "r²SCAN+rVV10": -0.24, "PBEsol": -0.35, "RPBE": -0.25}, {"member": "O", "note": "Ta has 2 kinds of site, and its lowest vacancy found is on the Wyckoff site 4d alone, and on the site 6g with the guest, so the binding energy includes that move. The guest is hardly bound, or repelled, at the places tried near that vacancy, and one further off may bind it more. Its own record lists a doubt.", "r²SCAN": -0.16, "r²SCAN+rVV10": -0.2, "PBEsol": -0.07, "RPBE": -0.06}, {"member": "F", "note": "Ta has 2 kinds of site, and its lowest vacancy found is on the Wyckoff site 4d alone, and on the site 6g with the guest, so the binding energy includes that move. The guest is hardly bound, or repelled, at the places tried near that vacancy, and one further off may bind it more. Its own record lists a doubt.", "r²SCAN": 0.04, "r²SCAN+rVV10": 0.01, "PBEsol": 0.38, "RPBE": 0.25}, {"member": "Cl", "note": "This crystal has empty places, and in the lowest interstitial at least one of its atoms has left its own site, which may take a high barrier. By the quicker settings, the guest in the undisturbed crystal lies about 0.1 eV higher, and would have a higher solution energy, a stronger binding to vacancies and perhaps a lower barrier, by up to that much. Ta has 2 kinds of site, and its lowest vacancy found is on the Wyckoff site 4d with or without the guest. That vacancy isn't a plain one: with the guest a host atom leaves its site. Its own record lists a doubt.", "r²SCAN": 0.1, "r²SCAN+rVV10": 0.1, "PBEsol": 0.35, "RPBE": 0.24}], "agreement": {"margin": 0.03, "all methods": {"on_each_member's_sign": {"agree": 4, "disagree": 0, "too_close_to_tell": 1}, "on_each_pair's_order": {"agree": 7, "disagree": 0, "too_close_to_tell": 3}}, "r²SCAN+rVV10 against r²SCAN": {"on_each_member's_sign": {"agree": 4, "disagree": 0, "too_close_to_tell": 1}, "on_each_pair's_order": {"agree": 9, "disagree": 0, "too_close_to_tell": 1}, "mean_difference": -0.018, "mean_absolute_difference_as_percent_of_the_mean_size": 18.6, "mean_absolute_difference_in_changes_between_members_as_percent_of_their_mean_size": 15.1}, "PBEsol against r²SCAN": {"on_each_member's_sign": {"agree": 5, "disagree": 0}, "on_each_pair's_order": {"agree": 8, "disagree": 0, "too_close_to_tell": 2}, "mean_difference": 0.194, "mean_absolute_difference_as_percent_of_the_mean_size": 211.9, "mean_absolute_difference_in_changes_between_members_as_percent_of_their_mean_size": 161.6}, "RPBE against r²SCAN": {"on_each_member's_sign": {"agree": 5, "disagree": 0}, "on_each_pair's_order": {"agree": 7, "disagree": 0, "too_close_to_tell": 3}, "mean_difference": 0.12, "mean_absolute_difference_as_percent_of_the_mean_size": 115.3, "mean_absolute_difference_in_changes_between_members_as_percent_of_their_mean_size": 68.6}}}]}